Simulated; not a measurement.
{"formula": "Fr2PtCl6", "space_group": "Fm-3m", "property": "Bader charges", "method": {"name": "r²SCAN+rVV10, with Bader's analysis of the density", "program": "our DFT code", "known_error": "In our tests on over 100 crystals, our DFT code's and VASP's mean charges of an element differed by 0.01 e in the median, and by about 0.3 e at most, in perchlorates, where our DFT code's match a calculation with all the electrons."}, "notes": ["A Bader charge is not an oxidation state: in a salt it's usually smaller, and in an alloy it also counts how the atoms share the space.", "Our own script averages the atoms' charges, and gives any maximum of the density on a bond between two like atoms of a non-metal or metalloid to those atoms.", "The values leave out spin–orbit coupling.", "The remaining notes are on the crystal's structure and ground state.", "Nearly all the compounds of Fr from which the hull is built are copies of like elements' compounds, so a missing competing phase is likelier than usual.", "In our tests on compounds of Rh, Ir, Pd, Pt or Au with oxygen or a halogen, the gap in r²SCAN+rVV10 was typically 30 to 50% narrower than HSE06's, which may itself be too wide.", "With spin–orbit coupling a gap in r²SCAN+rVV10 is usually too narrow, so it needn't be nearer the real one than the gap without."], "values": {"mean_charges_e": {"Fr": 0.88, "Pt": 1.08, "Cl": -0.47}, "mean_basin_volumes_Å3": {"Fr": 39.1, "Pt": 14.2, "Cl": 29.7}}, "structure": {"cell": {"a": 10.314}, "sites": [["Fr", "8c", 0.25, 0.25, 0.25], ["Pt", "4a", 0, 0, 0], ["Cl", "24e", 0.2268, 0, 0]], "relaxed_in": "r²SCAN+rVV10", "starting_structure": "a guess, made by putting other elements into another crystal's structure, with its cell estimated from like compounds, by learned potentials and a fit to DFT's volumes"}, "ground_state": {"method": "r²SCAN+rVV10", "program": "our DFT code", "energy_above_hull_meV_per_atom": 0, "magnetic_order": "none"}, "run_times": {"this_property": ["Our DFT code, r²SCAN+rVV10 single point with Bader charges (9 atoms, 5×5×5 k-mesh): 37 s on 4 vCPUs (Intel Xeon)."]}}